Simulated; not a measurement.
{"formula": "La3RhO7", "space_group": "Cmcm", "property": "magnetic ordering temperature, exchange couplings and magnons", "method": {"name": "r²SCAN fit to collinear orders' energies, with a classical Monte Carlo", "program": "The DFT code and UppASD 6.0.2", "known_error": "On insulators in our tests, it came within a quarter of the measured ordering temperature for 8 of 17, and was mostly too high."}, "notes": ["These values belong to the calculated collinear order, which may well not be the real one, and another order would have others.", "The couplings are from the energies of collinear orders, with the relaxed crystal held. 12 runs were made, in cells of up to 44 atoms. The k-meshes have 72 to 128 points.", "The Curie–Weiss temperature is much rougher than an ordering temperature, and can have the wrong sign where couplings compete.", "A coupling's neighbours are the number of such pairs that an atom of its first site has, on average.", "With the same couplings, quantum spins S would have mean-field and Curie–Weiss temperatures (S + 1)/S times as large as these classical ones.", "The remaining notes are on the crystal's structure and ground state.", "r²SCAN can choose the wrong magnetic order, or give one to a crystal that really has none."], "caution": "Some of these results are doubtful; see the notes after them.", "values": {"curie_temperature_K": null, "mean_field_temperature_K": 49, "curie_weiss_temperature_K": 49, "model_keeps_the_order": true, "magnon_bandwidth_meV": 31, "mean_spins_with_what_they_induce_μB": {"Rh": 2.0}, "chief_couplings": [{"pair": "Rh–Rh", "distance_Å": 3.8, "neighbours": 2, "J_meV": 7.63}, {"pair": "Rh–Rh", "distance_Å": 7.6, "neighbours": 2, "J_meV": -1.25}]}, "structure": {"cell": {"a": 11.258, "b": 7.385, "c": 7.602}, "sites": [["La", "4a", 0, 0, 0], ["La", "8g", 0.2175, 0.3219, 0.25], ["Rh", "4b", 0, 0.5, 0], ["O", "4c", 0, 0.4095, 0.25], ["O", "8g", 0.13, 0.0328, 0.25], ["O", "16h", 0.1247, 0.3202, 0.544]], "relaxed_in": "r²SCAN", "starting_structure": "a guess, made by putting other elements into another crystal's structure, and relaxing or resizing it with learned potentials"}, "ground_state": {"method": "r²SCAN", "program": "dft", "energy_above_hull_meV_per_atom": 23, "magnetic_order": "ferromagnetic", "kind_of_order_is_decided_in_this_method": false}, "notes_on_the_results": {"notes": ["They are fitted to E = −Σ J e·e over pairs of unit vectors, so a positive J favours parallel spins. There are 4 couplings, out to 7.6 Å, which take in those of longer bonds. Of the couplings, 2 are too small to tell from none, and taken as none. The fit misses the energies by 0.98 meV per spin, where those energies span 17 meV per spin. So large a misfit could hide weak couplings that matter, so the results are rough. In this method it is a metal, whose couplings can reach much further than these cells show, so the fit is rougher than an insulator's.", "All of one atom's couplings add up to: Rh +12.8 meV.", "In the model this order is stable against every small turn, so no spiral, canting or other order lies lower.", "In a classical Monte Carlo (UppASD) it orders at 1.1 K, against 49 K in mean field. Its couplings of over a twentieth of the strongest join the spins only into chains. The Monte Carlo's figure then rests on what little holds the order together, and on the shape of the sample that was simulated, so it isn't given as a value. Whether and where the real crystal orders would also depend on quantum fluctuations and on the anisotropy, which is left out.", "The magnons are from linear spin-wave theory without anisotropy, and some spins twist almost freely, at least in one direction, so no stiffness is given for the long waves. The higher magnons would be broadened by the electrons' spin flips.", "The remaining notes are on the crystal's structure and ground state.", "The magnetic order is undecided, since the lowest states are too close to rank with confidence.", "Without a U, the gap in r²SCAN of a compound with moments on an open d shell can be several times too narrow.", "The ground state leaves out spin–orbit coupling, which is strong on Rh, and can change or remove the moments, and with them the order and any gap."]}, "run_times": {"this_property": ["r²SCAN single point, 12 runs (spin-polarised): from 15 s (22 atoms, 128 k-points) to 49 s (44 atoms, 75 k-points) on 16 vCPUs (AMD EPYC), summing to 6.4 min.", "UppASD, classical Heisenberg Monte Carlo temperature scan with the model's ground state and spin waves (2 spins and 4 couplings per cell, supercells of some thousands of spins): 26 s on 16 vCPUs (AMD EPYC).", "Together these used 1.8 vCPU-hours."]}}